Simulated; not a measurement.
{"series": "Adsorption of the methylaluminium chlorides on bare amorphous InGaZnO₄", "what_changes": "the number of Cl", "about": "These values are gathered from the members' own records, and the series may have further members that aren't given here. A pair of members is compared in the methods that have both. The methods disagree on it if two put it in opposite orders, each by more than any stated margin, and it's otherwise too close to tell if one is within that margin. Signs are counted likewise. A percentage is null where the mean size is within the margin. Agreement between methods doesn't show that they're right.", "quantities": [{"quantity": "adsorption energy, in eV", "methods_and_checks": ["Plane-wave PAW DFT, with one adsorbate in a periodic slab's cell. A learned potential proposed the poses, r²SCAN+rVV10 relaxed the best, and the other functionals took its lowest structure, which they relaxed again on metals and left as it was elsewhere, so another form may be lower in them. Each value is for the lowest structure found in which the adsorbate stays whole, counted from the clean slab and the free adsorbate, and is negative for binding. A member that reacted in every start, or in effect in its lowest structure, is missing. Reactions weren't searched for and no barrier was calculated, so a member with no remark on a lower product may be only metastable too. Members can also differ in their cell, as each one's coverage shows, and unlike surfaces in their slab's thickness and in how fully they're ended."], "members": [{"member": "AlMe3", "note": "0.9 per nm²; Al bonded to the surface's O at 1.80 Å; counted from the monomer, though its vapour can be largely dimers; the search also met a lower product of a reaction, at -3.76 eV in r²SCAN+rVV10; its class is unchecked against measurements", "r²SCAN+rVV10": -2.5, "rev-vdW-DF2": -2.03, "RPBE-D3": -1.92, "HSE06-D3": -2.44, "ωB97M-V": -2.43}, {"member": "AlMe2Cl", "note": "0.9 per nm²; Al bonded to the surface's O at 1.82 Å; counted from the monomer, though its vapour can be largely dimers; the search also met a lower product of a reaction, at -3.76 eV in r²SCAN+rVV10; its class is unchecked against measurements", "r²SCAN+rVV10": -3.03, "rev-vdW-DF2": -2.66, "RPBE-D3": -2.54, "HSE06-D3": -3.08, "ωB97M-V": -3.05}, {"member": "AlCl3", "note": "0.9 per nm²; Al bonded to the surface's O at 1.82 Å; counted from the monomer, though its vapour can be largely dimers; its class is unchecked against measurements", "r²SCAN+rVV10": -3.91, "rev-vdW-DF2": -3.36, "RPBE-D3": -3.04, "HSE06-D3": -3.99, "ωB97M-V": -3.98}], "agreement": {"margin": 0.05, "all methods": {"on_each_member's_sign": {"agree": 3, "disagree": 0}, "on_each_pair's_order": {"agree": 3, "disagree": 0}}, "rev-vdW-DF2 against r²SCAN+rVV10": {"on_each_member's_sign": {"agree": 3, "disagree": 0}, "on_each_pair's_order": {"agree": 3, "disagree": 0}, "mean_difference": 0.463, "mean_absolute_difference_as_percent_of_the_mean_size": 14.7, "mean_absolute_difference_in_changes_between_members_as_percent_of_their_mean_size": 12.8}, "RPBE-D3 against r²SCAN+rVV10": {"on_each_member's_sign": {"agree": 3, "disagree": 0}, "on_each_pair's_order": {"agree": 3, "disagree": 0}, "mean_difference": 0.647, "mean_absolute_difference_as_percent_of_the_mean_size": 20.6, "mean_absolute_difference_in_changes_between_members_as_percent_of_their_mean_size": 27.0}, "HSE06-D3 against r²SCAN+rVV10": {"on_each_member's_sign": {"agree": 3, "disagree": 0}, "on_each_pair's_order": {"agree": 3, "disagree": 0}, "mean_difference": -0.0233, "mean_absolute_difference_as_percent_of_the_mean_size": 2.0, "mean_absolute_difference_in_changes_between_members_as_percent_of_their_mean_size": 9.9}, "ωB97M-V against r²SCAN+rVV10": {"on_each_member's_sign": {"agree": 3, "disagree": 0}, "on_each_pair's_order": {"agree": 3, "disagree": 0}, "mean_difference": -0.00667, "mean_absolute_difference_as_percent_of_the_mean_size": 1.7, "mean_absolute_difference_in_changes_between_members_as_percent_of_their_mean_size": 9.9}}}]}